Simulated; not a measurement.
{"material": "Pnma YF₃(010) on F-43m AlP(110)", "family": "junctions of semiconductors and insulators", "design": {"substrate": "AlP", "film": "YF3", "fit": 1}, "method": "One abrupt interface between two stoichiometric slabs in vacuum, at 0 K, with the film strained to the substrate. Indices are on the axes of each space group's standard setting. Each crystal was relaxed beforehand in r²SCAN+rVV10 in VASP. The learned potential PET-MAD ranked its faces and endings, and with D3 chose the arrangement, and but for magnetic metals and some other magnets set the film's thinning and inner displacements and each slab's far face, which DFT holds as they are. r²SCAN+rVV10 in our DFT code (PAW, 480 eV, dipole correction) relaxed up to 6 Å on each side of the interface, and the same atoms of each slab alone, for up to three pairs of endings. The values are those of the pair with the highest work of separation less the cost of its two cuts, which is the potential's less what the bare slabs gain in DFT. Band edges are those of the unstrained bulk crystals in HSE06, plus any spin–orbit shift from r²SCAN in VASP, lined up by the atoms' potentials in each slab's middle, and followed to the interface along any field there.", "check_against_measurements": {"summary": "The valence offsets were compared with published measurements on 103 pairs, whatever face was measured, and the conduction offsets on 40, many of them derived from measured gaps. They were 0.91 and 0.93 eV off (root mean square). Half of the valence offsets were within 0.38 eV, but 19 missed by over 1 eV, and the worst by 3.9 eV. Sorted afterwards, those with a face that is said to be made neutral by a partly filled plane, or with a warning of a field, did no better than predicting no change, and those with a gap of over 6 eV were about 1.2 eV off. The work and the dipole are unchecked. About a fifth of the library was added after this comparison: most of its magnets, ordered alloys and semimetals, every crystal of over 24 atoms, and those with Pr, Nd or a noble gas.", "properties": {"valence offset": {"bar": "missed, with a mean error in a change of 0.92 eV, against a bar of 0.35 and 1.76 for predicting no change", "least_change_taken_as_resolved": "0.95 eV"}, "conduction offset": {"bar": "missed, with a mean error in a change of 0.70 eV, against a bar of 0.35 and 1.42 for predicting no change", "least_change_taken_as_resolved": "0.95 eV"}}}, "known_limit": "Our DFT code often warns that a k-mesh, which is shifted off Γ, lacks the crystal's symmetry. For 107 bulk crystals with that warning, the HSE06 gaps were within 0.1 eV of VASP's. Its effect on the slabs is untested.", "warnings": ["Nothing tests how far the two crystals would react in time, or whether this interface could be grown. Other faces, endings or oxygen contents can give very different values."], "caution": "Some of these results are doubtful; see the notes after them.", "substrate": {"formula": "AlP", "space_group": "F-43m", "lattice_lengths_A": [5.464, 5.464, 5.464], "face": "(110)", "cells_in_the_ending": 1, "outer_planes_before_relaxing": "AlP, AlP at 1.9 Å", "on_the_relaxed_bare_face": "each element's outermost atom lies at a depth of 0.0 Å for P and 0.6 Å for Al", "hse06_gap_eV": 2.27, "r2scan_rvv10_gap_without_spin_orbit_coupling_eV": 1.86, "spin_orbit_coupling_included": false, "bare_ionisation_energy_eV": 6.28, "bare_electron_affinity_eV": 4.02}, "film": {"formula": "YF3", "space_group": "Pnma", "lattice_lengths_A": [6.37, 6.835, 4.34], "face": "(010)", "cells_in_the_ending": 1, "outer_planes_before_relaxing": "F₂, Y₂F₂ at 1.3 Å, F₂ at 2.6 Å", "on_the_relaxed_bare_face": "each element's outermost atom lies at a depth of 0.0 Å for F and 1.2 Å for Y", "note": "The lattice lengths are the unstrained crystal's, and the bare levels the strained film's.", "hse06_gap_eV": 10.31, "r2scan_rvv10_gap_without_spin_orbit_coupling_eV": 8.72, "spin_orbit_coupling_included": true, "bare_ionisation_energy_eV": 10.81, "bare_electron_affinity_eV": 0.49}, "fit": "3 cells of YF₃(010) on 4 of AlP(110), with [101] along [1-10], in 84.4 Å² and 224 atoms; the film is strained by +2.8% and −1.0% in the plane and −0.2% along its normal", "values": {"valence_offset_eV": -5.59, "conduction_offset_eV": 2.46, "work_of_separation_J_per_m2": 0.77, "shortest_distance_across_A": 1.73, "interface_dipole_eV": -1.07, "alignment": "straddling (type I), with the lower conduction edge in AlP and the higher valence edge in AlP"}, "standard_errors": {}, "definitions": {"valence_offset_eV": "The film's valence edge less the substrate's.", "conduction_offset_eV": "The film's conduction edge less the substrate's.", "work_of_separation_J_per_m2": "The energy to part the interface into two relaxed slabs, with the film still strained.", "shortest_distance_across_A": "The shortest distance between an atom of the substrate and one of the film.", "interface_dipole_eV": "How far joining raises the film's levels against the substrate's, from where a common vacuum level puts them."}, "search": ["the learned potential PET-MAD, with D3's dispersion, relaxed 32 placings, and has a work of separation of 0.81 J/m² for this one", "AlP ends, before relaxing and in one cell of its face, in AlP, AlP at 1.9 Å", "YF₃ ends, before relaxing and in one cell of its face, in F₂, Y₂F₂ at 1.3 Å, F₂ at 2.6 Å"], "other_endings": [], "bonding": "shortest distance across 1.73 Å (F–Al, the film's atom first); contacts within 1.17 times their covalent radii and 0.7 Å of both atoms' shortest: F–Al 4.7 per nm² at 1.73–1.89 Å, Y–P 4.7 per nm² at 2.94–3.17 Å", "structure": {"cell_A": [[7.727, 0.0, 0.0], [0.0, 10.927, 0.0], [0.0, 0.0, 53.76]], "symbols": "Al P Al P Al P Al P Al P Al P Al P Al P Al P Al P Al P Al P Al P Al P Al P Al P Al P Al P Al P Al P Al P Al P Al P Al P Al P Al P Al P Al P Al P Al P Al P Al P Al P Al P Al P Al P Al P Al P Al P Al P F F Y Y F F F F F F Y Y F F F F F F Y Y F F F F F F Y Y F F F F F F Y Y F F F F F F Y Y F F F F F F Y Y F F F F F F Y Y F F F F F F Y Y F F F F F F Y Y F F F F F F Y Y F F F F F F Y Y F F F F F F Y Y F F F F F F Y Y F F F F F F Y Y F F F F F F Y Y F F F F F F Y Y F F F F F F Y Y F F F F", "substrate_atoms": 80, "positions_from_the_learned_potential_A": [[1.93, 2.33, 8.05], [7.72, 1.22, 7.45], [7.73, 0.0, 9.47], [1.93, 4.1, 9.56], [1.93, 2.72, 11.5], [0.0, 1.34, 11.46], [0.0, 0.0, 13.41], [1.93, 4.1, 13.41], [1.93, 2.73, 15.34], [0.0, 1.37, 15.34], [0.0, 0.0, 17.27], [1.93, 4.1, 17.27], [1.93, 2.73, 19.2], [0.0, 1.37, 19.2], [0.03, 10.92, 21.1], [1.92, 4.08, 21.16], [1.97, 2.74, 23.16], [0.04, 1.34, 23.0], [7.67, 10.66, 24.71], [2.07, 4.22, 25.02], [1.93, 7.79, 8.05], [7.72, 6.69, 7.45], [7.73, 5.47, 9.47], [1.93, 9.56, 9.56], [1.93, 8.18, 11.5], [0.0, 6.81, 11.46], [0.0, 5.46, 13.41], [1.93, 9.56, 13.41], [1.93, 8.2, 15.34], [0.0, 6.83, 15.34], [0.0, 5.46, 17.27], [1.93, 9.56, 17.27], [1.93, 8.2, 19.2], [0.0, 6.83, 19.2], [7.7, 5.44, 21.13], [1.94, 9.54, 21.15], [1.9, 8.14, 23.1], [7.67, 6.86, 23.03], [0.06, 5.31, 24.78], [1.85, 9.31, 25.13], [5.79, 2.33, 8.05], [3.86, 1.22, 7.45], [3.86, 0.0, 9.47], [5.79, 4.1, 9.56], [5.8, 2.72, 11.5], [3.86, 1.34, 11.46], [3.86, 0.0, 13.41], [5.8, 4.1, 13.41], [5.8, 2.73, 15.34], [3.86, 1.37, 15.34], [3.86, 0.0, 17.27], [5.8, 4.1, 17.27], [5.8, 2.73, 19.2], [3.86, 1.37, 19.2], [3.87, 10.91, 21.1], [5.79, 4.05, 21.16], [5.81, 2.67, 23.14], [3.86, 1.33, 23.0], [3.72, 10.75, 24.8], [5.86, 4.05, 25.02], [5.79, 7.79, 8.05], [3.86, 6.69, 7.45], [3.86, 5.47, 9.47], [5.79, 9.56, 9.56], [5.8, 8.18, 11.5], [3.86, 6.81, 11.46], [3.86, 5.46, 13.41], [5.8, 9.56, 13.41], [5.8, 8.2, 15.34], [3.86, 6.83, 15.34], [3.86, 5.46, 17.27], [5.8, 9.56, 17.27], [5.8, 8.2, 19.2], [3.86, 6.83, 19.2], [3.86, 5.43, 21.12], [5.81, 9.57, 21.13], [5.76, 8.25, 23.11], [3.88, 6.88, 22.98], [4.04, 5.44, 24.78], [5.67, 9.46, 25.14], [5.01, 9.06, 46.31], [2.95, 0.69, 46.31], [6.84, 9.29, 45.05], [3.34, 9.82, 45.05], [2.96, 7.59, 45.12], [1.08, 10.39, 45.12], [3.03, 0.7, 43.73], [5.02, 8.98, 43.73], [4.6, 6.51, 42.92], [2.64, 9.21, 42.91], [0.78, 8.81, 41.62], [4.35, 8.4, 41.62], [4.74, 10.65, 41.61], [6.51, 7.69, 41.61], [2.64, 9.23, 40.33], [4.57, 6.5, 40.34], [4.99, 8.94, 39.48], [3.06, 0.75, 39.48], [6.85, 9.37, 38.2], [3.28, 9.78, 38.2], [2.88, 7.52, 38.2], [1.12, 10.49, 38.2], [3.06, 0.75, 36.92], [4.99, 8.94, 36.92], [4.57, 6.5, 36.07], [2.64, 9.23, 36.07], [0.78, 8.81, 34.79], [4.35, 8.39, 34.79], [4.74, 10.65, 34.79], [6.51, 7.69, 34.79], [2.64, 9.23, 33.51], [4.57, 6.5, 33.51], [4.99, 8.94, 32.66], [3.06, 0.75, 32.65], [6.8, 9.38, 31.39], [3.24, 9.74, 31.36], [2.86, 7.52, 31.39], [1.09, 10.4, 31.31], [3.01, 0.69, 30.09], [4.95, 8.91, 30.05], [4.49, 6.48, 29.09], [2.58, 8.97, 29.16], [0.71, 8.72, 27.95], [4.3, 8.34, 27.84], [4.29, 10.45, 27.9], [6.41, 7.62, 27.83], [3.22, 1.03, 25.95], [4.39, 6.41, 26.36], [7.58, 1.77, 46.31], [5.53, 4.33, 46.31], [1.68, 2.01, 45.05], [5.92, 2.53, 45.05], [5.53, 0.3, 45.12], [3.66, 3.11, 45.12], [5.61, 4.34, 43.73], [7.6, 1.69, 43.73], [7.17, 10.15, 42.92], [5.22, 1.93, 42.91], [3.36, 1.53, 41.62], [6.92, 1.11, 41.62], [7.32, 3.37, 41.61], [1.36, 0.4, 41.61], [5.21, 1.95, 40.33], [7.15, 10.14, 40.34], [7.57, 1.65, 39.48], [5.63, 4.39, 39.48], [1.7, 2.09, 38.2], [5.86, 2.5, 38.2], [5.46, 0.23, 38.2], [3.7, 3.2, 38.2], [5.63, 4.39, 36.92], [7.57, 1.65, 36.92], [7.15, 10.14, 36.07], [5.21, 1.95, 36.07], [3.36, 1.52, 34.79], [6.92, 1.11, 34.79], [7.32, 3.37, 34.79], [1.36, 0.4, 34.79], [5.21, 1.95, 33.51], [7.15, 10.14, 33.51], [7.57, 1.65, 32.66], [5.63, 4.39, 32.65], [1.76, 2.12, 31.45], [5.89, 2.51, 31.42], [5.48, 0.23, 31.37], [3.75, 3.24, 31.45], [5.6, 4.43, 30.04], [7.71, 1.64, 30.15], [6.95, 10.14, 28.91], [5.33, 1.92, 29.36], [3.51, 1.57, 28.04], [7.28, 1.33, 28.02], [7.31, 3.58, 28.06], [1.38, 10.85, 27.92], [5.45, 1.65, 26.97], [7.72, 0.94, 25.95], [2.43, 5.41, 46.31], [0.38, 7.97, 46.31], [4.26, 5.65, 45.05], [0.77, 6.17, 45.05], [0.38, 3.94, 45.12], [6.23, 6.75, 45.12], [0.45, 7.99, 43.73], [2.45, 5.34, 43.73], [2.02, 2.87, 42.92], [0.07, 5.57, 42.91], [5.93, 5.17, 41.62], [1.77, 4.75, 41.62], [2.17, 7.01, 41.61], [3.94, 4.05, 41.61], [0.06, 5.59, 40.33], [2.0, 2.86, 40.34], [2.42, 5.3, 39.48], [0.48, 8.03, 39.48], [4.27, 5.73, 38.2], [0.71, 6.14, 38.2], [0.31, 3.88, 38.2], [6.27, 6.84, 38.2], [0.48, 8.03, 36.92], [2.42, 5.3, 36.92], [2.0, 2.86, 36.07], [0.06, 5.59, 36.07], [5.93, 5.16, 34.79], [1.77, 4.75, 34.79], [2.17, 7.01, 34.79], [3.93, 4.04, 34.79], [0.06, 5.59, 33.51], [2.0, 2.86, 33.51], [2.42, 5.3, 32.66], [0.48, 8.03, 32.65], [4.25, 5.72, 31.38], [0.67, 6.15, 31.38], [0.28, 3.91, 31.34], [6.24, 6.84, 31.34], [0.38, 8.06, 30.06], [2.38, 5.41, 30.04], [2.2, 3.01, 29.48], [0.04, 5.71, 29.12], [5.86, 5.18, 27.88], [1.71, 4.64, 27.96], [2.16, 6.98, 27.67], [3.9, 4.0, 27.84], [0.0, 5.9, 26.53], [1.55, 2.4, 27.36]], "relaxed_positions_A": [[1.93, 2.33, 8.05], [7.72, 1.22, 7.45], [7.73, 0.0, 9.47], [1.93, 4.1, 9.56], [1.93, 2.72, 11.5], [0.0, 1.34, 11.46], [0.0, 0.0, 13.41], [1.93, 4.1, 13.41], [1.93, 2.73, 15.34], [0.0, 1.37, 15.34], [0.0, 0.0, 17.27], [1.93, 4.1, 17.27], [1.93, 2.73, 19.2], [0.0, 1.37, 19.2], [0.03, 10.92, 21.1], [1.92, 4.08, 21.18], [1.98, 2.75, 23.17], [0.04, 1.34, 23.01], [7.69, 10.67, 24.74], [2.07, 4.21, 25.06], [1.93, 7.79, 8.05], [7.72, 6.69, 7.45], [7.73, 5.47, 9.47], [1.93, 9.56, 9.56], [1.93, 8.18, 11.5], [0.0, 6.81, 11.46], [0.0, 5.46, 13.41], [1.93, 9.56, 13.41], [1.93, 8.2, 15.34], [0.0, 6.83, 15.34], [0.0, 5.46, 17.27], [1.93, 9.56, 17.27], [1.93, 8.2, 19.2], [0.0, 6.83, 19.2], [7.71, 5.45, 21.14], [1.94, 9.53, 21.17], [1.91, 8.15, 23.12], [7.68, 6.86, 23.06], [0.05, 5.32, 24.81], [1.87, 9.29, 25.19], [5.79, 2.33, 8.05], [3.86, 1.22, 7.45], [3.86, 0.0, 9.47], [5.79, 4.1, 9.56], [5.8, 2.72, 11.5], [3.86, 1.34, 11.46], [3.86, 0.0, 13.41], [5.8, 4.1, 13.41], [5.8, 2.73, 15.34], [3.86, 1.37, 15.34], [3.86, 0.0, 17.27], [5.8, 4.1, 17.27], [5.8, 2.73, 19.2], [3.86, 1.37, 19.2], [3.87, 10.91, 21.1], [5.79, 4.06, 21.17], [5.81, 2.68, 23.15], [3.87, 1.33, 23.02], [3.73, 10.76, 24.83], [5.86, 4.04, 25.08], [5.79, 7.79, 8.05], [3.86, 6.69, 7.45], [3.86, 5.47, 9.47], [5.79, 9.56, 9.56], [5.8, 8.18, 11.5], [3.86, 6.81, 11.46], [3.86, 5.46, 13.41], [5.8, 9.56, 13.41], [5.8, 8.2, 15.34], [3.86, 6.83, 15.34], [3.86, 5.46, 17.27], [5.8, 9.56, 17.27], [5.8, 8.2, 19.2], [3.86, 6.83, 19.2], [3.87, 5.44, 21.12], [5.81, 9.57, 21.15], [5.77, 8.26, 23.13], [3.89, 6.88, 23.0], [4.03, 5.45, 24.81], [5.69, 9.46, 25.19], [4.99, 9.07, 46.3], [2.94, 0.71, 46.3], [6.82, 9.31, 45.04], [3.33, 9.83, 45.04], [2.94, 7.61, 45.11], [1.06, 10.41, 45.11], [3.02, 0.72, 43.72], [5.01, 9.0, 43.72], [4.58, 6.53, 42.9], [2.63, 9.23, 42.9], [0.76, 8.83, 41.61], [4.33, 8.41, 41.61], [4.73, 10.67, 41.6], [6.5, 7.71, 41.6], [2.62, 9.25, 40.32], [4.56, 6.52, 40.33], [4.98, 8.96, 39.47], [3.04, 0.76, 39.47], [6.83, 9.39, 38.19], [3.27, 9.8, 38.19], [2.87, 7.54, 38.19], [1.11, 10.5, 38.19], [3.04, 0.76, 36.91], [4.98, 8.96, 36.91], [4.56, 6.52, 36.06], [2.62, 9.25, 36.06], [0.77, 8.83, 34.78], [4.33, 8.41, 34.78], [4.73, 10.67, 34.78], [6.49, 7.7, 34.78], [2.62, 9.25, 33.5], [4.56, 6.52, 33.5], [4.98, 8.96, 32.65], [3.04, 0.76, 32.64], [6.79, 9.39, 31.34], [3.24, 9.75, 31.33], [2.85, 7.53, 31.41], [1.08, 10.41, 31.32], [2.99, 0.71, 30.1], [4.94, 8.91, 30.06], [4.48, 6.5, 29.1], [2.57, 8.98, 29.16], [0.69, 8.73, 27.93], [4.27, 8.35, 27.8], [4.29, 10.46, 27.95], [6.39, 7.64, 27.88], [3.19, 1.02, 25.98], [4.39, 6.42, 26.4], [7.57, 1.79, 46.3], [5.51, 4.35, 46.3], [1.67, 2.02, 45.04], [5.9, 2.55, 45.04], [5.52, 0.32, 45.11], [3.64, 3.13, 45.11], [5.59, 4.36, 43.72], [7.58, 1.71, 43.72], [7.16, 10.17, 42.9], [5.2, 1.94, 42.9], [3.34, 1.55, 41.61], [6.91, 1.13, 41.61], [7.3, 3.39, 41.6], [1.34, 0.42, 41.6], [5.2, 1.97, 40.32], [7.13, 10.16, 40.33], [7.55, 1.67, 39.47], [5.62, 4.41, 39.47], [1.68, 2.1, 38.19], [5.84, 2.52, 38.19], [5.44, 0.25, 38.19], [3.68, 3.22, 38.19], [5.62, 4.41, 36.91], [7.55, 1.67, 36.91], [7.13, 10.16, 36.06], [5.2, 1.97, 36.06], [3.34, 1.54, 34.78], [6.91, 1.13, 34.78], [7.3, 3.39, 34.78], [1.34, 0.42, 34.78], [5.2, 1.97, 33.5], [7.13, 10.16, 33.5], [7.55, 1.67, 32.65], [5.62, 4.41, 32.64], [1.74, 2.12, 31.43], [5.89, 2.54, 31.4], [5.47, 0.25, 31.38], [3.74, 3.24, 31.47], [5.58, 4.43, 30.04], [7.69, 1.66, 30.16], [6.95, 10.15, 28.98], [5.3, 1.92, 29.37], [3.49, 1.58, 28.04], [7.26, 1.34, 28.02], [7.28, 3.58, 28.09], [1.35, 10.86, 27.97], [5.42, 1.67, 26.98], [7.72, 0.95, 25.97], [2.41, 5.43, 46.3], [0.36, 7.99, 46.3], [4.25, 5.67, 45.04], [0.75, 6.19, 45.04], [0.37, 3.96, 45.11], [6.22, 6.77, 45.11], [0.44, 8.0, 43.72], [2.43, 5.35, 43.72], [2.01, 2.88, 42.9], [0.05, 5.59, 42.9], [5.92, 5.19, 41.61], [1.76, 4.77, 41.61], [2.15, 7.03, 41.6], [3.92, 4.07, 41.6], [0.05, 5.61, 40.32], [1.98, 2.88, 40.33], [2.4, 5.31, 39.47], [0.47, 8.05, 39.47], [4.26, 5.75, 38.19], [0.69, 6.16, 38.19], [0.29, 3.89, 38.19], [6.26, 6.86, 38.19], [0.47, 8.05, 36.91], [2.4, 5.31, 36.91], [1.98, 2.88, 36.06], [0.05, 5.61, 36.06], [5.92, 5.18, 34.78], [1.76, 4.77, 34.78], [2.15, 7.03, 34.78], [3.92, 4.06, 34.78], [0.05, 5.61, 33.5], [1.98, 2.88, 33.5], [2.4, 5.31, 32.65], [0.47, 8.05, 32.64], [4.24, 5.73, 31.35], [0.67, 6.17, 31.36], [0.27, 3.92, 31.36], [6.23, 6.84, 31.35], [0.38, 8.06, 30.06], [2.37, 5.43, 30.05], [2.18, 3.04, 29.5], [0.03, 5.71, 29.16], [5.84, 5.2, 27.87], [1.68, 4.64, 27.95], [2.14, 6.98, 27.71], [3.88, 4.01, 27.87], [-0.0, 5.9, 26.57], [1.51, 2.4, 27.4]], "largest_force_eV_per_A": 0.045}, "notes_on_the_results": {"warnings": ["The joined cell has rearranged, moving an atom of F in YF₃ by 2.8 Å, and another search could end elsewhere.", "The crystals have begun to react or mix, and the values include that. These atoms have lost at least half of their shortest bonds to their own crystal, and are bonded to the other: 2 F of YF₃ (from Y to Al)."]}, "run_times": ["structure search with the learned potential PET-MAD and D3 (224 atoms): 598 s on 16 vCPUs (Intel Xeon).", "r²SCAN+rVV10 potentials and edges of a bulk crystal in our DFT code, 2 runs (2 to 16 atoms): 5 to 12 s each on 16 vCPUs (AMD EPYC).", "HSE06 band edges of a bulk crystal in our DFT code, 2 runs (2 to 16 atoms): 4 to 9 s each on 16 vCPUs (AMD EPYC, Intel Xeon).", "r²SCAN+rVV10 relaxation of a slab in our DFT code, 3 runs (80 to 224 atoms): 49 to 772 s each on 16 vCPUs (AMD EPYC).", "r²SCAN+rVV10 single point of a slab in our DFT code, 3 runs (80 to 224 atoms): 31 to 259 s each on 16 vCPUs (AMD EPYC, Intel Xeon)."]}